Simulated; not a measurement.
{"material": "Fm-3m ZrN(100) on Ia-3 In₂O₃(100)", "family": "metals on semiconductors and insulators", "design": {"substrate": "In2O3", "film": "ZrN", "fit": 1}, "method": "One abrupt interface between two stoichiometric slabs in vacuum, at 0 K, with the film strained to the substrate. Indices are on the axes of each space group's standard setting. Each crystal was relaxed beforehand in r²SCAN+rVV10 in VASP. The learned potential PET-MAD ranked its faces and endings, and with D3 chose the arrangement, and but for magnetic metals and some other magnets set the film's thinning and inner displacements and each slab's far face, which DFT holds as they are. r²SCAN+rVV10 in our DFT code (PAW, 480 eV, dipole correction) relaxed up to 6 Å on each side of the interface, and the same atoms of each slab alone, for up to three pairs of endings. The values are those of the pair with the highest work of separation less the cost of its two cuts, which is the potential's less what the bare slabs gain in DFT. That pair's bare substrate is then looked up in a table, made once beforehand, of the slabs that this library's calculations relaxed for the same cut of that face. The lowest in the same cell and on the same k-mesh is taken, unless one on another mesh, or in a smaller cell that tiles this one, is clearly lower. Any with more paired anions is passed over. The table's slab is run as it stands, in this cell and on this k-mesh, and here it's 0.41 J/m² lower than the search's own. So the work of separation, the substrate's bare levels and the dipole are that slab's. The bare film is the search's own, and may not be its lowest. The field that carries the joined cell's band edges to the interface is still fitted with the search's own slab. Band edges are those of the unstrained bulk crystals in HSE06, plus any spin–orbit shift, lined up by the atoms' potentials in each slab's middle, and followed to the interface along any field there. The spin–orbit shifts of In₂O₃ are from r²SCAN in VASP.", "check_against_measurements": {"summary": "The barriers were compared with published measurements on 249 pairs, whatever face was measured and with a pair's two barriers related by its measured gap, and were 0.45 eV off for electrons and 0.53 for holes (root mean square), with the largest misses on wide gaps. Their differences between two substrates under one metal beat predicting none, though for electrons only narrowly without the gaps of over 5 eV, but those between two metals on one substrate didn't: they were 0.44 eV off against 0.38, though 70% of those measured at 0.2 eV or more had the right sign. The works were compared with those of 62 pairs, mostly from liquid drops on ceramics or glass and then raised by 28% (the median by which the solid metals' calculated surface energies exceed their liquids' measured surface tensions), and were 0.76 J/m² too high on average, most of all on nitrides, SiC and diamond, and their differences were worse than predicting none (1.04 against 0.54 J/m²). The dipole is unchecked. Where two metals' barriers were calculated to differ by 0.65 eV or more, the measured difference was typically a third of that, so a ranking of metals is the calculation's, and may not hold in real contacts. The 25 electron barriers that were calculated at 0.6 eV or less, with 1.5 eV or more for holes, were 0.5 eV too low on average. About a fifth of the library was added after this comparison: most of its magnets, ordered alloys and semimetals, every crystal of over 24 atoms, and those with Pr, Nd or a noble gas. Eleven electron barriers with those metals, seven of them Cr's, were then 0.77 eV off, or 0.43 without Cr on BN, which was 2.2 eV too low. Three more were stopped unfinished.", "properties": {"electron barrier": {"bar": "missed, with an error in a change of substrate of 0.63 eV, against a bar of 0.40 and 1.31 for predicting no change", "least_change_taken_as_resolved": "0.65 eV"}, "hole barrier": {"bar": "missed, with an error in a change of substrate of 0.80 eV, against a bar of 0.40 and 1.71 for predicting no change", "least_change_taken_as_resolved": "0.8 eV"}}, "failed": {"a barrier's change between two metals on one substrate": "an error of 0.44 eV, against a bar of 0.40 and 0.38 for predicting no change", "work of separation": "an error in a change of 1.04 J/m², against a bar of 0.45 and 0.54 for predicting no change"}}, "known_limit": "Against measurements of liquid metals on crystals with a gap, this method's works of separation did worse than predicting no change. They are those of ideal, clean faces, and can be many times the measured ones, above all on diamond, SiC and nitrides.", "warnings": ["Only those faces of In₂O₃ that have small cells were tried, so it may have one of lower energy.", "Nothing tests how far the two crystals would react in time, or whether this interface could be grown. Other faces, endings or oxygen contents can give very different values."], "caution": "Some of these results are doubtful; see the notes after them.", "substrate": {"formula": "In2O3", "space_group": "Ia-3", "lattice_lengths_A": [10.15, 10.15, 10.15], "face": "(100)", "cells_in_the_ending": 1, "outer_planes_before_relaxing": "O, In₂ at 1.2 Å, In₂ at 1.5 Å, O₇ at 2.4 Å (the cut goes through a plane of O₈, and leaves it partly filled, with O)", "on_the_relaxed_bare_face": "each element's outermost atom lies at a depth of 0.0 Å for O and 1.2 Å for In", "hse06_gap_eV": 2.6, "r2scan_rvv10_gap_without_spin_orbit_coupling_eV": 1.61, "spin_orbit_coupling_included": true, "bare_ionisation_energy_eV": 8.23, "bare_electron_affinity_eV": 5.63}, "film": {"formula": "ZrN", "space_group": "Fm-3m", "lattice_lengths_A": [4.58, 4.58, 4.58], "face": "(100)", "cells_in_the_ending": 1, "outer_planes_before_relaxing": "ZrN, ZrN at 2.3 Å", "on_the_relaxed_bare_face": "each element's outermost atom lies at a depth of 0.0 Å for N and 0.2 Å for Zr", "note": "The lattice lengths are the unstrained crystal's, and the bare levels the strained film's.", "bare_work_function_eV": 2.17}, "fit": "10 cells of ZrN(100) on 1 of In₂O₃(100), with [021] along [001], in 103.0 Å² and 280 atoms; the film is strained by −0.9% and −0.9% in the plane and +0.5% along its normal", "values": {"electron_barrier_eV": -0.54, "hole_barrier_eV": 3.14, "work_of_separation_J_per_m2": 2.13, "shortest_distance_across_A": 1.88, "interface_dipole_eV": -2.92}, "standard_errors": {"electron_barrier_eV": 0.54, "hole_barrier_eV": 0.54, "work_of_separation_J_per_m2": 0.28, "shortest_distance_across_A": 0.04, "interface_dipole_eV": 0.55}, "definitions": {"electron_barrier_eV": "The substrate's conduction edge less the Fermi level.", "hole_barrier_eV": "The Fermi level less the substrate's valence edge.", "work_of_separation_J_per_m2": "The energy to part the interface into two relaxed slabs, with the film still strained.", "shortest_distance_across_A": "The shortest distance between an atom of the substrate and one of the film.", "interface_dipole_eV": "How far joining raises the film's levels against the substrate's, from where a common vacuum level puts them.", "standard_errors": "Rough allowances for tied endings or joined cells, a field in a slab, charge in r²SCAN's bands or a semimetal's gap on the k-mesh. They aren't statistical, and leave out the method's own error."}, "search": ["the learned potential PET-MAD, with D3's dispersion, relaxed 32 placings of 2 pairs of endings, and has a work of separation of 1.78 J/m² for this one, against its own bare slabs", "In₂O₃ ends, before relaxing and in one cell of its face, in O, In₂ at 1.2 Å, In₂ at 1.5 Å, O₇ at 2.4 Å (the cut goes through a plane of O₈, and leaves it partly filled, with O)", "ZrN ends, before relaxing and in one cell of its face, in ZrN, ZrN at 2.3 Å"], "other_endings": ["with In₂O₃ ending in O₂, In₂ at 1.2 Å, In₂ at 1.5 Å, O₆ at 2.3 Å (the cut goes through a plane of O₈, and leaves it partly filled, with O₂), the search's own cells rank 0.81 J/m² behind in the same DFT, and that pair was taken no further", "another pair of endings ties with the first, in this ranking or in the potential's alone, so its values could have come first"], "bonding": "shortest distance across 1.88 Å (Zr–O, the film's atom first); contacts within 1.17 times their covalent radii and 0.7 Å of both atoms' shortest: Zr–O 8.7 per nm² at 1.88–2.17 Å, Zr–In 1.0 per nm² at 2.96 Å", "structure": {"cell_A": [[10.15, 0.0, 0.0], [0.0, 10.15, 0.0], [0.0, 0.0, 48.0]], "symbols": "O In In In In O O O O O O O O O O O In In In In In In In In O O O O O O O O O O O O In In In In In In In In O O O O O O O O O O O O In In In In In In In In O O O O O O O O O O O O In In In In In In In In O O O O O O O O O O O O In In In In In In In In O O O O O O O O O O O O In In In In In In In In O O O O O O O O O O O O In In In In In In In In O O O O O O O O O O O In In In In O Zr N Zr N Zr N Zr N Zr N Zr N Zr N Zr N Zr N Zr N Zr N Zr N Zr N Zr N Zr N Zr N Zr N Zr N Zr N Zr N Zr N Zr N Zr N Zr N Zr N Zr N Zr N Zr N Zr N Zr N Zr N Zr N Zr N Zr N Zr N Zr N Zr N Zr N Zr N Zr N Zr N Zr N Zr N Zr N Zr N Zr N Zr N Zr N Zr N Zr N Zr N Zr N Zr N Zr N Zr N Zr N Zr N Zr N Zr N Zr N", "substrate_atoms": 160, "positions_from_the_learned_potential_A": [[9.06, 6.18, 6.73], [4.91, 7.55, 8.26], [9.81, 7.58, 7.94], [2.46, 0.05, 8.47], [8.01, 5.12, 8.15], [1.59, 8.31, 8.38], [9.25, 3.57, 8.95], [6.76, 7.0, 8.49], [3.76, 1.6, 8.84], [3.71, 6.11, 9.04], [8.89, 9.05, 9.03], [6.85, 0.97, 9.03], [6.5, 4.15, 9.22], [1.1, 1.17, 9.48], [9.12, 6.37, 9.61], [4.01, 9.01, 9.34], [7.69, 7.78, 10.34], [7.72, 2.53, 10.06], [2.57, 2.4, 10.4], [2.56, 7.49, 10.29], [5.23, 0.53, 10.17], [10.04, 4.73, 10.48], [10.08, 9.92, 10.46], [5.19, 5.23, 10.37], [9.01, 1.28, 11.35], [3.97, 3.8, 11.28], [6.16, 8.99, 11.25], [1.17, 6.22, 11.29], [3.58, 1.02, 11.65], [1.59, 8.98, 11.54], [6.66, 6.25, 11.59], [8.54, 3.94, 11.72], [3.91, 6.59, 11.74], [6.3, 1.67, 11.71], [8.94, 8.68, 11.87], [1.24, 3.5, 11.65], [2.58, 5.07, 12.53], [7.54, 0.09, 12.52], [9.78, 2.54, 12.87], [0.34, 7.61, 12.86], [5.43, 7.64, 12.82], [4.77, 2.49, 12.87], [7.59, 5.09, 13.19], [2.55, 10.12, 13.18], [6.28, 3.51, 13.95], [3.87, 8.58, 13.95], [1.2, 1.57, 13.95], [8.95, 6.64, 13.95], [6.64, 9.04, 14.04], [8.58, 1.11, 14.04], [3.51, 3.96, 14.04], [1.57, 6.19, 14.04], [1.11, 8.95, 14.41], [6.19, 6.28, 14.41], [3.96, 1.2, 14.41], [9.04, 3.87, 14.41], [2.54, 2.54, 15.38], [2.54, 7.61, 15.38], [7.61, 7.61, 15.38], [7.61, 2.54, 15.38], [0.0, 5.42, 15.38], [5.08, 9.81, 15.38], [5.08, 4.73, 15.38], [0.0, 0.34, 15.38], [3.96, 6.28, 16.35], [9.04, 8.95, 16.35], [1.11, 3.87, 16.35], [6.19, 1.2, 16.35], [8.58, 6.19, 16.72], [6.64, 3.96, 16.72], [1.57, 1.11, 16.72], [3.51, 9.04, 16.72], [8.95, 1.57, 16.81], [1.2, 6.64, 16.81], [3.87, 3.51, 16.81], [6.28, 8.58, 16.81], [7.61, 0.0, 17.58], [2.54, 5.08, 17.58], [4.73, 7.61, 17.92], [5.42, 2.54, 17.92], [0.34, 2.54, 17.92], [9.81, 7.61, 17.92], [2.54, 0.0, 18.26], [7.61, 5.08, 18.26], [1.2, 8.58, 19.03], [8.95, 3.51, 19.03], [6.28, 6.64, 19.03], [3.87, 1.57, 19.03], [1.57, 3.96, 19.12], [3.51, 6.19, 19.12], [8.58, 9.04, 19.12], [6.64, 1.11, 19.12], [6.19, 3.87, 19.49], [1.11, 1.2, 19.49], [9.04, 6.28, 19.49], [3.96, 8.95, 19.49], [7.61, 7.61, 20.45], [7.61, 2.54, 20.45], [2.54, 2.54, 20.45], [2.54, 7.61, 20.45], [5.08, 0.34, 20.45], [0.0, 4.73, 20.45], [0.0, 9.81, 20.45], [5.08, 5.42, 20.45], [9.04, 1.2, 21.42], [3.96, 3.87, 21.42], [6.19, 8.95, 21.42], [1.11, 6.28, 21.42], [3.51, 1.11, 21.79], [1.57, 9.04, 21.79], [6.64, 6.19, 21.79], [8.58, 3.96, 21.79], [3.87, 6.64, 21.88], [6.28, 1.57, 21.88], [8.95, 8.58, 21.88], [1.2, 3.51, 21.88], [2.56, 5.06, 22.65], [7.58, 10.15, 22.64], [9.85, 2.5, 22.94], [0.35, 7.62, 22.9], [5.39, 7.62, 22.96], [4.73, 2.53, 22.92], [7.6, 5.13, 23.26], [2.58, 10.08, 23.28], [6.26, 3.64, 23.89], [3.81, 8.48, 24.21], [1.21, 1.44, 24.04], [8.89, 6.68, 24.19], [6.57, 9.02, 24.2], [8.63, 1.13, 24.24], [3.6, 3.93, 24.17], [1.61, 6.3, 24.13], [1.07, 8.86, 24.54], [6.21, 6.33, 24.6], [3.99, 1.08, 24.53], [9.06, 3.82, 24.8], [2.64, 2.37, 25.41], [2.4, 7.66, 25.69], [7.53, 7.73, 25.54], [7.39, 2.57, 25.23], [0.06, 5.57, 25.33], [4.87, 9.59, 25.65], [5.02, 4.87, 25.51], [0.02, 0.18, 25.44], [3.77, 6.3, 26.51], [8.93, 9.04, 26.58], [1.35, 3.96, 25.69], [6.28, 0.96, 25.92], [6.51, 3.91, 26.68], [1.27, 1.27, 26.86], [3.04, 9.33, 26.98], [8.39, 1.94, 27.5], [0.85, 6.54, 27.04], [3.77, 3.45, 26.99], [6.22, 8.35, 27.2], [7.4, 0.02, 27.44], [2.4, 5.0, 27.32], [5.44, 2.29, 27.5], [10.03, 2.88, 26.72], [0.67, 4.1, 28.15], [7.33, 10.01, 41.06], [9.36, 9.0, 41.27], [8.34, 1.89, 38.87], [7.33, 10.01, 38.9], [7.33, 10.01, 36.58], [5.3, 0.87, 36.58], [8.35, 1.89, 34.28], [7.33, 10.01, 34.28], [7.34, 9.98, 31.99], [8.35, 1.88, 31.97], [8.36, 1.95, 29.72], [7.35, 9.98, 29.66], [8.35, 6.96, 41.06], [0.23, 5.95, 41.27], [9.36, 8.99, 38.87], [8.35, 6.96, 38.9], [8.35, 6.96, 36.58], [6.32, 7.98, 36.58], [9.36, 8.99, 34.28], [8.35, 6.96, 34.28], [8.36, 6.97, 31.94], [9.37, 8.99, 31.92], [9.44, 8.98, 29.74], [8.37, 6.95, 29.55], [9.36, 3.92, 41.06], [1.24, 2.91, 41.27], [0.22, 5.95, 38.87], [9.36, 3.92, 38.9], [9.36, 3.92, 36.58], [7.33, 4.93, 36.58], [0.23, 5.95, 34.28], [9.36, 3.92, 34.28], [9.36, 3.94, 32.03], [0.23, 5.96, 31.84], [0.21, 5.89, 29.46], [9.21, 3.91, 29.88], [4.29, 8.99, 41.06], [6.32, 7.98, 41.27], [5.3, 0.87, 38.87], [4.29, 8.99, 38.9], [4.29, 8.99, 36.58], [2.26, 10.01, 36.58], [5.3, 0.87, 34.28], [4.29, 8.99, 34.28], [4.27, 9.0, 31.99], [5.3, 0.87, 32.02], [5.24, 0.81, 29.85], [4.24, 9.02, 29.66], [5.3, 5.95, 41.06], [7.33, 4.94, 41.27], [6.31, 7.98, 38.87], [5.3, 5.95, 38.9], [5.3, 5.95, 36.58], [3.27, 6.96, 36.58], [6.32, 7.98, 34.28], [5.3, 5.95, 34.28], [5.3, 5.99, 31.99], [6.32, 7.98, 31.88], [6.3, 7.92, 29.48], [5.28, 5.95, 29.61], [6.32, 2.9, 41.06], [8.35, 1.89, 41.27], [7.33, 4.93, 38.87], [6.32, 2.9, 38.9], [6.32, 2.9, 36.58], [4.29, 3.92, 36.58], [7.33, 4.93, 34.28], [6.32, 2.9, 34.28], [6.31, 2.89, 32.02], [7.32, 4.94, 31.96], [7.28, 4.94, 29.78], [6.34, 2.94, 29.77], [1.24, 7.98, 41.06], [3.27, 6.97, 41.27], [2.25, 10.01, 38.87], [1.24, 7.98, 38.9], [1.24, 7.98, 36.58], [9.36, 8.99, 36.58], [2.26, 10.01, 34.28], [1.24, 7.98, 34.28], [1.25, 8.01, 31.93], [2.26, 10.0, 32.03], [2.33, 10.0, 28.79], [1.3, 8.06, 29.6], [2.26, 4.93, 41.06], [4.29, 3.92, 41.27], [3.27, 6.96, 38.87], [2.26, 4.93, 38.9], [2.26, 4.93, 36.58], [0.23, 5.95, 36.58], [3.27, 6.96, 34.28], [2.26, 4.93, 34.28], [2.24, 4.96, 31.99], [3.27, 6.97, 31.95], [3.3, 7.04, 29.78], [2.36, 5.0, 29.72], [3.27, 1.89, 41.06], [5.3, 0.88, 41.27], [4.28, 3.92, 38.87], [3.27, 1.89, 38.9], [3.27, 1.89, 36.58], [1.24, 2.9, 36.58], [4.29, 3.92, 34.28], [3.27, 1.89, 34.28], [3.24, 1.84, 32.0], [4.28, 3.92, 31.98], [4.29, 3.92, 29.83], [3.19, 1.81, 29.68], [0.23, 0.87, 41.06], [2.26, 10.01, 41.27], [1.24, 2.9, 38.87], [0.23, 0.87, 38.9], [0.23, 0.87, 36.58], [8.35, 1.89, 36.58], [1.24, 2.9, 34.28], [0.23, 0.87, 34.28], [0.25, 0.84, 31.97], [1.23, 2.9, 31.97], [1.25, 2.85, 29.77], [0.27, 0.86, 29.66]], "relaxed_positions_A": [[9.06, 6.18, 6.73], [4.91, 7.55, 8.26], [9.81, 7.58, 7.94], [2.46, 0.05, 8.47], [8.01, 5.12, 8.15], [1.59, 8.31, 8.38], [9.25, 3.57, 8.95], [6.76, 7.0, 8.49], [3.76, 1.6, 8.84], [3.71, 6.11, 9.04], [8.89, 9.05, 9.03], [6.85, 0.97, 9.03], [6.5, 4.15, 9.22], [1.1, 1.17, 9.48], [9.12, 6.37, 9.61], [4.01, 9.01, 9.34], [7.69, 7.78, 10.34], [7.72, 2.53, 10.06], [2.57, 2.4, 10.4], [2.56, 7.49, 10.29], [5.23, 0.53, 10.17], [10.04, 4.73, 10.48], [10.08, 9.92, 10.46], [5.19, 5.23, 10.37], [9.01, 1.28, 11.35], [3.97, 3.8, 11.28], [6.16, 8.99, 11.25], [1.17, 6.22, 11.29], [3.58, 1.02, 11.65], [1.59, 8.98, 11.54], [6.66, 6.25, 11.59], [8.54, 3.94, 11.72], [3.91, 6.59, 11.74], [6.3, 1.67, 11.71], [8.94, 8.68, 11.87], [1.24, 3.5, 11.65], [2.58, 5.07, 12.53], [7.54, 0.09, 12.52], [9.78, 2.54, 12.87], [0.34, 7.61, 12.86], [5.43, 7.64, 12.82], [4.77, 2.49, 12.87], [7.59, 5.09, 13.19], [2.55, 10.12, 13.18], [6.28, 3.51, 13.95], [3.87, 8.58, 13.95], [1.2, 1.57, 13.95], [8.95, 6.64, 13.95], [6.64, 9.04, 14.04], [8.58, 1.11, 14.04], [3.51, 3.96, 14.04], [1.57, 6.19, 14.04], [1.11, 8.95, 14.41], [6.19, 6.28, 14.41], [3.96, 1.2, 14.41], [9.04, 3.87, 14.41], [2.54, 2.54, 15.38], [2.54, 7.61, 15.38], [7.61, 7.61, 15.38], [7.61, 2.54, 15.38], [0.0, 5.42, 15.38], [5.08, 9.81, 15.38], [5.08, 4.73, 15.38], [0.0, 0.34, 15.38], [3.96, 6.28, 16.35], [9.04, 8.95, 16.35], [1.11, 3.87, 16.35], [6.19, 1.2, 16.35], [8.58, 6.19, 16.72], [6.64, 3.96, 16.72], [1.57, 1.11, 16.72], [3.51, 9.04, 16.72], [8.95, 1.57, 16.81], [1.2, 6.64, 16.81], [3.87, 3.51, 16.81], [6.28, 8.58, 16.81], [7.61, 0.0, 17.58], [2.54, 5.08, 17.58], [4.73, 7.61, 17.92], [5.42, 2.54, 17.92], [0.34, 2.54, 17.92], [9.81, 7.61, 17.92], [2.54, 0.0, 18.26], [7.61, 5.08, 18.26], [1.2, 8.58, 19.03], [8.95, 3.51, 19.03], [6.28, 6.64, 19.03], [3.87, 1.57, 19.03], [1.57, 3.96, 19.12], [3.51, 6.19, 19.12], [8.58, 9.04, 19.12], [6.64, 1.11, 19.12], [6.19, 3.87, 19.49], [1.11, 1.2, 19.49], [9.04, 6.28, 19.49], [3.96, 8.95, 19.49], [7.61, 7.61, 20.45], [7.61, 2.54, 20.45], [2.54, 2.54, 20.45], [2.54, 7.61, 20.45], [5.08, 0.34, 20.45], [0.0, 4.73, 20.45], [0.0, 9.81, 20.45], [5.08, 5.42, 20.45], [9.04, 1.2, 21.42], [3.96, 3.87, 21.42], [6.19, 8.95, 21.42], [1.11, 6.28, 21.42], [3.51, 1.11, 21.79], [1.57, 9.04, 21.79], [6.64, 6.19, 21.79], [8.58, 3.96, 21.79], [3.87, 6.64, 21.88], [6.28, 1.57, 21.88], [8.95, 8.58, 21.88], [1.2, 3.51, 21.88], [2.53, 5.09, 22.66], [7.6, 10.15, 22.63], [9.8, 2.55, 22.99], [0.33, 7.58, 22.97], [5.41, 7.62, 22.98], [4.76, 2.57, 22.93], [7.62, 5.08, 23.31], [2.58, 10.1, 23.29], [6.26, 3.59, 23.98], [3.86, 8.58, 24.18], [1.25, 1.49, 24.05], [8.9, 6.62, 24.01], [6.57, 9.06, 24.18], [8.57, 1.1, 24.21], [3.56, 3.96, 24.21], [1.55, 6.21, 24.18], [1.05, 8.91, 24.65], [6.19, 6.36, 24.61], [4.08, 1.18, 24.5], [8.98, 3.81, 24.62], [2.63, 2.48, 25.37], [2.53, 7.61, 25.56], [7.72, 7.68, 25.49], [7.42, 2.52, 25.42], [-0.04, 5.42, 25.6], [5.09, 9.83, 25.57], [5.02, 4.9, 25.5], [0.0, 0.36, 25.49], [3.52, 6.03, 26.43], [11.4, 10.4, 28.85], [1.27, 3.73, 26.3], [6.53, 0.88, 26.55], [6.21, 3.7, 26.7], [3.33, 1.72, 27.28], [3.52, 9.09, 26.98], [8.62, 2.45, 28.51], [1.02, 6.44, 28.6], [4.16, 4.45, 28.63], [6.27, 8.73, 28.52], [8.03, -0.49, 27.73], [2.29, 4.97, 27.78], [5.42, 2.37, 28.06], [10.5, 2.1, 27.64], [1.38, 3.38, 28.87], [7.45, 10.67, 42.19], [9.48, 9.66, 42.4], [8.46, 2.55, 40.0], [7.45, 10.67, 40.03], [7.45, 10.67, 37.72], [5.42, 1.53, 37.72], [8.47, 2.55, 35.42], [7.45, 10.67, 35.42], [7.47, 10.65, 33.05], [8.44, 2.55, 33.14], [8.38, 2.56, 30.42], [7.39, 10.72, 30.86], [8.47, 7.63, 42.19], [0.35, 6.61, 42.4], [9.48, 9.65, 40.0], [8.47, 7.62, 40.03], [8.47, 7.62, 37.72], [6.44, 8.64, 37.72], [9.48, 9.65, 35.42], [8.47, 7.62, 35.42], [8.5, 7.67, 33.08], [9.49, 9.66, 32.99], [9.98, 9.8, 30.38], [8.51, 7.57, 30.78], [9.48, 4.58, 42.19], [1.36, 3.57, 42.4], [0.34, 6.61, 40.0], [9.48, 4.58, 40.03], [9.48, 4.58, 37.72], [7.45, 5.59, 37.72], [0.34, 6.61, 35.42], [9.48, 4.58, 35.42], [9.49, 4.57, 33.13], [0.35, 6.59, 33.12], [0.4, 6.51, 30.41], [9.45, 4.57, 30.89], [4.41, 9.66, 42.19], [6.44, 8.64, 42.4], [5.42, 1.53, 40.0], [4.41, 9.65, 40.03], [4.4, 9.65, 37.72], [2.37, 10.67, 37.72], [5.42, 1.53, 35.42], [4.4, 9.65, 35.42], [4.38, 9.68, 33.07], [5.42, 1.53, 33.11], [5.3, 1.51, 30.89], [4.39, 9.63, 30.68], [5.42, 6.61, 42.19], [7.45, 5.6, 42.4], [6.43, 8.64, 40.0], [5.42, 6.61, 40.03], [5.42, 6.61, 37.72], [3.39, 7.62, 37.72], [6.44, 8.64, 35.42], [5.42, 6.61, 35.42], [5.44, 6.64, 33.13], [6.44, 8.66, 33.09], [6.51, 8.66, 30.39], [5.45, 6.64, 30.85], [6.44, 3.57, 42.19], [8.47, 2.55, 42.4], [7.45, 5.59, 40.0], [6.44, 3.56, 40.03], [6.44, 3.56, 37.72], [4.4, 4.58, 37.72], [7.45, 5.59, 35.42], [6.44, 3.56, 35.42], [6.42, 3.55, 33.12], [7.47, 5.6, 33.07], [7.46, 5.62, 30.95], [6.44, 3.62, 30.88], [1.36, 8.64, 42.19], [3.39, 7.63, 42.4], [2.37, 10.67, 40.0], [1.36, 8.64, 40.03], [1.36, 8.64, 37.72], [9.48, 9.65, 37.72], [2.37, 10.67, 35.42], [1.36, 8.64, 35.42], [1.34, 8.66, 33.08], [2.36, 10.66, 33.22], [3.19, 10.32, 28.5], [1.34, 8.43, 30.91], [2.38, 5.6, 42.19], [4.41, 4.58, 42.4], [3.39, 7.62, 40.0], [2.38, 5.59, 40.03], [2.37, 5.59, 37.72], [0.34, 6.61, 37.72], [3.39, 7.62, 35.42], [2.37, 5.59, 35.42], [2.37, 5.58, 33.14], [3.38, 7.63, 33.06], [3.4, 7.66, 30.93], [2.41, 5.55, 30.94], [3.39, 2.55, 42.19], [5.42, 1.54, 42.4], [4.4, 4.58, 40.0], [3.39, 2.55, 40.03], [3.39, 2.55, 37.72], [1.36, 3.56, 37.72], [4.4, 4.58, 35.42], [3.39, 2.55, 35.42], [3.37, 2.53, 33.13], [4.42, 4.59, 33.14], [4.41, 4.61, 30.53], [3.47, 2.68, 30.99], [0.35, 1.54, 42.19], [2.38, 10.67, 42.4], [1.36, 3.56, 40.0], [0.35, 1.53, 40.03], [0.34, 1.53, 37.72], [8.47, 2.55, 37.72], [1.36, 3.56, 35.42], [0.34, 1.53, 35.42], [0.33, 1.5, 33.11], [1.35, 3.55, 33.1], [1.42, 3.42, 30.82], [0.12, 1.64, 30.97]], "largest_force_eV_per_A": 0.046}, "notes_on_the_results": {"warnings": ["Alone, the slab of In₂O₃ has states deep in its gap, as a face that isn't fully reconstructed does. Its bare levels, the dipole and the work may therefore be far from a real surface's, and so may the line-up where the crystals hardly bond.", "The Fermi level has reached r²SCAN's own conduction band, whose carriers hold it back, so the barriers are less sure. The edges are read just behind the relaxed atoms.", "A negative barrier's size isn't reliable, since the edges were corrected after the charge had settled, and the k-mesh misses the band's extremum. It means that there is little or no barrier, and that the other is about the gap.", "The joined cell has rearranged, moving an atom of O in In₂O₃ by 3.6 Å and an atom of Zr in ZrN by 2.5 Å, and another search could end elsewhere.", "The crystals have begun to react or mix, and the values include that. These atoms have lost at least half of their shortest bonds to their own crystal, and are bonded to the other: 5 O of In₂O₃ (from In to Zr), 1 In of In₂O₃ (from O to Zr) and 1 Zr of ZrN (from N to O).", "Alone, the slab of In₂O₃ has rearranged, moving an atom of O by 2.9 Å. Its bare levels are that slab's, and the work is measured against it.", "The method joins the film to the table's slab again only where under 0.5 J/m² of work is left, so this joined cell is the search's own, and may not be the lowest. A lower one would have a higher work, and could have another line-up and dipole.", "The comparison with measurements had each search's own bare slabs and joined cell, so it doesn't test a work that is found this way."]}, "run_times": ["structure search with the learned potential PET-MAD and D3 (280 atoms): 1,303 s on 16 vCPUs (AMD EPYC).", "r²SCAN+rVV10 potentials and edges of a bulk crystal in our DFT code (40 atoms): 42 s on 16 vCPUs (Intel Xeon).", "HSE06 band edges of a bulk crystal in our DFT code (40 atoms): 15 s on 60 vCPUs (AMD EPYC).", "r²SCAN+rVV10 relaxation of a slab in our DFT code, 6 runs (120 to 280 atoms): 166 to 3,872 s each on 16 vCPUs (AMD EPYC, Intel Xeon).", "r²SCAN+rVV10 single point of a slab in our DFT code, 2 runs (280 atoms): 465 to 604 s each on 60 vCPUs (AMD EPYC, Intel Xeon).", "r²SCAN+rVV10 single point of a slab in our DFT code, 3 runs (120 to 160 atoms): 116 to 242 s each on 16 vCPUs (AMD EPYC).", "r²SCAN+rVV10 single point of the table's slab in our DFT code (160 atoms): 214 s on 16 vCPUs (AMD EPYC).", "HSE06 band edges of In₂O₃, at listed points and over the zone, in our DFT code (40 atoms): 23 s on 16 vCPUs (Intel Xeon)."]}